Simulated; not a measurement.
{"material": "Pm-3m BaSnO₃(110) on Pnma Sb₂Se₃(100)", "family": "junctions of semiconductors and insulators", "design": {"substrate": "Sb2Se3", "film": "BaSnO3", "fit": 1}, "method": "One abrupt interface between two stoichiometric slabs in vacuum, at 0 K, with the film strained to the substrate. Indices are on the axes of each space group's standard setting. Each crystal was relaxed beforehand in r²SCAN+rVV10 in VASP. The learned potential PET-MAD ranked its faces and endings, and with D3 chose the arrangement, and but for magnetic metals and some other magnets set the film's thinning and inner displacements and each slab's far face, which DFT holds as they are. r²SCAN+rVV10 in our DFT code (PAW, 480 eV, dipole correction) relaxed up to 6 Å on each side of the interface, and the same atoms of each slab alone, for up to three pairs of endings. The values are those of the pair with the highest work of separation less the cost of its two cuts, which is the potential's less what the bare slabs gain in DFT. Band edges are those of the unstrained bulk crystals in HSE06, plus any spin–orbit shift from r²SCAN in VASP, lined up by the atoms' potentials in each slab's middle, and followed to the interface along any field there.", "check_against_measurements": {"summary": "The valence offsets were compared with published measurements on 103 pairs, whatever face was measured, and the conduction offsets on 40, many of them derived from measured gaps. They were 0.91 and 0.93 eV off (root mean square). Half of the valence offsets were within 0.38 eV, but 19 missed by over 1 eV, and the worst by 3.9 eV. Sorted afterwards, those with a face that is said to be made neutral by a partly filled plane, or with a warning of a field, did no better than predicting no change, and those with a gap of over 6 eV were about 1.2 eV off. The work and the dipole are unchecked. About a fifth of the library was added after this comparison: most of its magnets, ordered alloys and semimetals, every crystal of over 24 atoms, and those with Pr, Nd or a noble gas.", "properties": {"valence offset": {"bar": "missed, with a mean error in a change of 0.92 eV, against a bar of 0.35 and 1.76 for predicting no change", "least_change_taken_as_resolved": "0.95 eV"}, "conduction offset": {"bar": "missed, with a mean error in a change of 0.70 eV, against a bar of 0.35 and 1.42 for predicting no change", "least_change_taken_as_resolved": "0.95 eV"}}}, "warnings": ["Nothing tests how far the two crystals would react in time, or whether this interface could be grown. Other faces, endings or oxygen contents can give very different values."], "caution": "Some of these results are doubtful; see the notes after them.", "substrate": {"formula": "Sb2Se3", "space_group": "Pnma", "lattice_lengths_A": [11.993, 3.991, 11.636], "face": "(100)", "cells_in_the_ending": 1, "outer_planes_before_relaxing": "Se, SbSe at 0.9 Å, SbSe at 2.0 Å, SbSe at 3.0 Å", "on_the_relaxed_bare_face": "each element's outermost atom lies at a depth of 0.0 Å for Se and 0.9 Å for Sb", "hse06_gap_eV": 1.34, "r2scan_rvv10_gap_without_spin_orbit_coupling_eV": 1.12, "spin_orbit_coupling_included": true, "bare_ionisation_energy_eV": 5.47, "bare_electron_affinity_eV": 4.13}, "film": {"formula": "BaSnO3", "space_group": "Pm-3m", "lattice_lengths_A": [4.123, 4.123, 4.123], "face": "(110)", "cells_in_the_ending": 1, "outer_planes_before_relaxing": "O, BaSnO at 1.5 Å, O₂ at 2.9 Å (the cut goes through a plane of O₂, and leaves it partly filled, with O)", "on_the_relaxed_bare_face": "each element's outermost atom lies at a depth of 0.0 Å for O, 1.0 Å for Ba and 1.2 Å for Sn", "note": "The lattice lengths are the unstrained crystal's, and the bare levels the strained film's.", "hse06_gap_eV": 2.58, "r2scan_rvv10_gap_without_spin_orbit_coupling_eV": 1.63, "spin_orbit_coupling_included": true, "bare_ionisation_energy_eV": 7.7, "bare_electron_affinity_eV": 5.11}, "fit": "2 cells of BaSnO₃(110) on 1 of Sb₂Se₃(100), with [001] along [010], in 46.4 Å² and 110 atoms; the film is strained by −0.2% and −3.2% in the plane and +1.2% along its normal", "values": {"valence_offset_eV": -2.23, "conduction_offset_eV": -0.99, "work_of_separation_J_per_m2": 0.68, "shortest_distance_across_A": 2.2, "interface_dipole_eV": -0.01, "alignment": "staggered (type II), with the lower conduction edge in BaSnO₃ and the higher valence edge in Sb₂Se₃"}, "standard_errors": {}, "definitions": {"valence_offset_eV": "The film's valence edge less the substrate's.", "conduction_offset_eV": "The film's conduction edge less the substrate's.", "work_of_separation_J_per_m2": "The energy to part the interface into two relaxed slabs, with the film still strained.", "shortest_distance_across_A": "The shortest distance between an atom of the substrate and one of the film.", "interface_dipole_eV": "How far joining raises the film's levels against the substrate's, from where a common vacuum level puts them."}, "search": ["the learned potential PET-MAD, with D3's dispersion, relaxed 32 placings, and has a work of separation of 0.76 J/m² for this one", "Sb₂Se₃ ends, before relaxing and in one cell of its face, in Se, SbSe at 0.9 Å, SbSe at 2.0 Å, SbSe at 3.0 Å", "BaSnO₃ ends, before relaxing and in one cell of its face, in O, BaSnO at 1.5 Å, O₂ at 2.9 Å (the cut goes through a plane of O₂, and leaves it partly filled, with O)"], "other_endings": [], "bonding": "shortest distance across 2.20 Å (O–Sb, the film's atom first); contacts within 1.17 times their covalent radii and 0.7 Å of both atoms' shortest: O–Sb 2.2 per nm² at 2.20 Å, Sn–Se 2.2 per nm² at 2.76 Å, Ba–Se 4.3 per nm² at 3.35–3.45 Å", "structure": {"cell_A": [[3.991, 0.0, 0.0], [0.0, 11.636, 0.0], [0.0, 0.0, 57.6]], "symbols": "Se Sb Se Se Sb Sb Se Se Sb Se Se Sb Se Se Sb Sb Se Se Sb Se Se Sb Se Se Sb Sb Se Se Sb Se Se Sb Se Se Sb Sb Se Se Sb Se O Ba Sn O O O Ba Sn O O O Ba Sn O O O Ba Sn O O O Ba Sn O O O Ba Sn O O O Ba Sn O O O Ba Sn O O O Ba Sn O O O Ba Sn O O O Ba Sn O O O Ba Sn O O O Ba Sn O O O Ba Sn O O", "substrate_atoms": 40, "positions_from_the_learned_potential_A": [[0.99, 2.22, 6.51], [2.99, 0.53, 7.39], [2.99, 5.28, 7.33], [1.0, 10.08, 8.51], [0.99, 4.04, 8.58], [2.99, 7.88, 9.49], [2.99, 1.49, 9.76], [0.99, 6.42, 10.6], [0.99, 11.21, 10.84], [2.99, 9.39, 11.66], [1.0, 3.57, 12.62], [2.99, 5.38, 13.4], [2.99, 0.63, 13.61], [1.0, 7.3, 14.5], [1.0, 2.0, 14.78], [2.99, 9.64, 15.5], [2.99, 4.33, 15.78], [1.0, 11.0, 16.67], [1.0, 6.26, 16.88], [2.99, 8.07, 17.66], [1.0, 2.25, 18.62], [2.99, 0.44, 19.39], [2.99, 5.18, 19.61], [1.0, 10.15, 20.5], [1.0, 3.82, 20.78], [2.99, 7.81, 21.5], [2.99, 1.49, 21.78], [1.0, 6.45, 22.67], [1.0, 11.2, 22.88], [2.99, 9.39, 23.66], [0.99, 3.68, 24.59], [2.89, 5.66, 25.55], [3.06, 0.66, 25.61], [0.95, 7.28, 26.62], [0.95, 2.23, 26.7], [3.14, 10.16, 27.41], [2.99, 4.26, 27.81], [1.15, 11.19, 28.79], [0.53, 6.06, 29.23], [3.06, 8.14, 29.7], [3.24, 5.33, 51.09], [1.24, 9.93, 50.07], [3.24, 6.83, 49.84], [1.24, 7.26, 50.05], [3.24, 8.44, 48.54], [3.24, 5.56, 48.27], [1.24, 6.94, 46.91], [3.24, 9.82, 46.96], [1.24, 9.8, 46.95], [3.24, 5.45, 45.47], [3.24, 8.36, 45.47], [1.24, 9.82, 44.0], [3.24, 6.91, 44.0], [1.24, 6.91, 44.0], [3.24, 8.36, 42.52], [3.24, 5.45, 42.52], [1.24, 6.91, 41.05], [3.24, 9.82, 41.05], [1.24, 9.82, 41.05], [3.24, 5.45, 39.57], [3.24, 8.36, 39.57], [1.24, 9.82, 38.1], [3.24, 6.91, 38.1], [1.24, 6.91, 38.1], [3.24, 8.36, 36.62], [3.24, 5.45, 36.62], [1.24, 6.94, 35.17], [3.24, 9.81, 35.14], [1.24, 9.8, 35.12], [3.24, 5.49, 33.72], [3.23, 8.43, 33.56], [1.21, 9.87, 31.98], [3.23, 6.88, 32.22], [1.23, 6.97, 32.22], [3.36, 5.3, 30.86], [3.24, 11.15, 51.09], [1.24, 4.11, 50.07], [3.24, 1.01, 49.84], [1.24, 1.44, 50.05], [3.24, 2.62, 48.54], [3.24, 11.38, 48.27], [1.24, 1.12, 46.91], [3.24, 4.0, 46.96], [1.24, 3.99, 46.95], [3.24, 11.27, 45.47], [3.24, 2.54, 45.47], [1.24, 4.0, 44.0], [3.24, 1.09, 44.0], [1.24, 1.09, 44.0], [3.24, 2.54, 42.52], [3.24, 11.27, 42.52], [1.24, 1.09, 41.05], [3.24, 4.0, 41.05], [1.24, 4.0, 41.05], [3.24, 11.27, 39.57], [3.24, 2.54, 39.57], [1.24, 4.0, 38.1], [3.24, 1.09, 38.1], [1.24, 1.09, 38.1], [3.24, 2.54, 36.62], [3.24, 11.27, 36.62], [1.24, 1.09, 35.21], [3.24, 4.0, 35.17], [1.25, 3.99, 35.1], [3.24, 11.37, 33.81], [3.25, 2.62, 33.57], [1.29, 4.06, 32.28], [3.23, 1.02, 32.27], [1.24, 1.44, 32.08], [3.21, 11.2, 30.98]], "relaxed_positions_A": [[0.99, 2.22, 6.51], [2.99, 0.53, 7.39], [2.99, 5.28, 7.33], [1.0, 10.08, 8.51], [0.99, 4.04, 8.58], [2.99, 7.88, 9.49], [2.99, 1.49, 9.76], [0.99, 6.42, 10.6], [0.99, 11.21, 10.84], [2.99, 9.39, 11.66], [1.0, 3.57, 12.62], [2.99, 5.38, 13.4], [2.99, 0.63, 13.61], [1.0, 7.3, 14.5], [1.0, 2.0, 14.78], [2.99, 9.64, 15.5], [2.99, 4.33, 15.78], [1.0, 11.0, 16.67], [1.0, 6.26, 16.88], [2.99, 8.07, 17.66], [1.0, 2.25, 18.62], [2.99, 0.44, 19.39], [2.99, 5.18, 19.61], [1.0, 10.15, 20.5], [1.0, 3.82, 20.78], [2.99, 7.81, 21.5], [2.99, 1.49, 21.78], [1.0, 6.45, 22.67], [1.0, 11.2, 22.88], [2.99, 9.39, 23.66], [1.0, 3.72, 24.58], [2.91, 5.72, 25.51], [3.03, 0.71, 25.58], [0.96, 7.28, 26.66], [0.93, 2.29, 26.68], [3.12, 10.25, 27.35], [2.99, 4.3, 27.77], [1.13, 11.24, 28.78], [0.53, 6.07, 29.22], [3.09, 8.16, 29.77], [3.24, 5.32, 51.1], [1.24, 9.92, 50.08], [3.24, 6.83, 49.86], [1.24, 7.26, 50.06], [3.23, 8.43, 48.55], [3.24, 5.56, 48.29], [1.24, 6.93, 46.92], [3.24, 9.81, 46.97], [1.24, 9.8, 46.97], [3.24, 5.45, 45.49], [3.24, 8.36, 45.49], [1.24, 9.81, 44.01], [3.24, 6.9, 44.01], [1.24, 6.9, 44.01], [3.24, 8.36, 42.54], [3.24, 5.45, 42.54], [1.24, 6.9, 41.06], [3.24, 9.81, 41.06], [1.24, 9.81, 41.06], [3.24, 5.45, 39.59], [3.24, 8.36, 39.59], [1.24, 9.81, 38.11], [3.24, 6.9, 38.11], [1.24, 6.9, 38.11], [3.24, 8.36, 36.64], [3.24, 5.45, 36.64], [1.24, 6.94, 35.15], [3.23, 9.8, 35.14], [1.24, 9.8, 35.18], [3.23, 5.48, 33.74], [3.23, 8.43, 33.58], [1.2, 9.86, 31.94], [3.22, 6.87, 32.21], [1.23, 6.94, 32.31], [3.35, 5.26, 30.9], [3.24, 11.14, 51.1], [1.24, 4.11, 50.08], [3.24, 1.01, 49.86], [1.24, 1.44, 50.06], [3.23, 2.62, 48.55], [3.24, 11.38, 48.29], [1.24, 1.11, 46.92], [3.24, 4.0, 46.97], [1.24, 3.98, 46.97], [3.24, 11.27, 45.49], [3.24, 2.54, 45.49], [1.24, 3.99, 44.01], [3.24, 1.09, 44.01], [1.24, 1.09, 44.01], [3.24, 2.54, 42.54], [3.24, 11.27, 42.54], [1.24, 1.09, 41.06], [3.24, 3.99, 41.06], [1.24, 3.99, 41.06], [3.24, 11.27, 39.59], [3.24, 2.54, 39.59], [1.24, 3.99, 38.11], [3.24, 1.09, 38.11], [1.24, 1.09, 38.11], [3.24, 2.54, 36.64], [3.24, 11.27, 36.64], [1.24, 1.08, 35.21], [3.24, 4.0, 35.17], [1.24, 3.98, 35.16], [3.24, 11.36, 33.84], [3.25, 2.61, 33.61], [1.29, 4.06, 32.27], [3.23, 1.01, 32.31], [1.23, 1.42, 32.15], [3.2, 11.22, 31.0]], "largest_force_eV_per_A": 0.03}, "notes_on_the_results": {"warnings": ["BaSnO₃'s bare levels, and so the dipole, are those of its partly filled plane, and may be far from a real surface's. So may the line-up, where the crystals hardly bond."]}, "run_times": ["structure search with the learned potential PET-MAD and D3 (110 atoms): 379 s on 16 vCPUs (AMD EPYC).", "r²SCAN+rVV10 potentials and edges of a bulk crystal in our DFT code, 2 runs (5 to 20 atoms): 8 to 27 s each on 16 vCPUs (AMD EPYC).", "HSE06 band edges of a bulk crystal in our DFT code, 2 runs (5 to 20 atoms): 6 to 43 s each on 16 vCPUs (AMD EPYC).", "r²SCAN+rVV10 relaxation of a slab in our DFT code, 3 runs (40 to 110 atoms): 65 to 424 s each on 16 vCPUs (AMD EPYC).", "r²SCAN+rVV10 single point of a slab in our DFT code, 3 runs (40 to 110 atoms): 28 to 288 s each on 16 vCPUs (Intel Xeon)."]}